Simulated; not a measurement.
{"material": "P-3m1 ZrTe₂(0001) on Pmc2₁ AlInN₂(110) [wurtzite (10-10)]", "family": "metals on semiconductors and insulators", "design": {"substrate": "AlInN2", "film": "ZrTe2", "fit": 1}, "method": "One abrupt interface between two stoichiometric slabs in vacuum, at 0 K, with the film strained to the substrate. Indices are on the axes of each space group's standard setting. Each crystal was relaxed beforehand in r²SCAN+rVV10 in VASP. The learned potential PET-MAD ranked its faces and endings, and with D3 chose the arrangement, and but for magnetic metals and some other magnets set the film's thinning and inner displacements and each slab's far face, which DFT holds as they are. r²SCAN+rVV10 in our DFT code (PAW, 480 eV, dipole correction) relaxed up to 6 Å on each side of the interface, and the same atoms of each slab alone, for up to three pairs of endings. The values are those of the pair with the highest work of separation less the cost of its two cuts, which is the potential's less what the bare slabs gain in DFT. Band edges are those of the unstrained bulk crystals in HSE06, plus any spin–orbit shift from r²SCAN in VASP, lined up by the atoms' potentials in each slab's middle, and followed to the interface along any field there.", "check_against_measurements": {"summary": "The barriers were compared with published measurements on 249 pairs, whatever face was measured and with a pair's two barriers related by its measured gap, and were 0.45 eV off for electrons and 0.53 for holes (root mean square), with the largest misses on wide gaps. Their differences between two substrates under one metal beat predicting none, though for electrons only narrowly without the gaps of over 5 eV, but those between two metals on one substrate didn't: they were 0.44 eV off against 0.38, though 70% of those measured at 0.2 eV or more had the right sign. The works were compared with those of 62 pairs, mostly from liquid drops on ceramics or glass and then raised by 28% (the median by which the solid metals' calculated surface energies exceed their liquids' measured surface tensions), and were 0.76 J/m² too high on average, most of all on nitrides, SiC and diamond, and their differences were worse than predicting none (1.04 against 0.54 J/m²). The dipole is unchecked. Where two metals' barriers were calculated to differ by 0.65 eV or more, the measured difference was typically a third of that, so a ranking of metals is the calculation's, and may not hold in real contacts. The 25 electron barriers that were calculated at 0.6 eV or less, with 1.5 eV or more for holes, were 0.5 eV too low on average. About a fifth of the library was added after this comparison: most of its magnets, ordered alloys and semimetals, every crystal of over 24 atoms, and those with Pr, Nd or a noble gas. Eleven electron barriers with those metals, seven of them Cr's, were then 0.77 eV off, or 0.43 without Cr on BN, which was 2.2 eV too low. Three more were stopped unfinished.", "properties": {"electron barrier": {"bar": "missed, with an error in a change of substrate of 0.63 eV, against a bar of 0.40 and 1.31 for predicting no change", "least_change_taken_as_resolved": "0.65 eV"}, "hole barrier": {"bar": "missed, with an error in a change of substrate of 0.80 eV, against a bar of 0.40 and 1.71 for predicting no change", "least_change_taken_as_resolved": "0.8 eV"}}, "failed": {"a barrier's change between two metals on one substrate": "an error of 0.44 eV, against a bar of 0.40 and 0.38 for predicting no change", "work of separation": "an error in a change of 1.04 J/m², against a bar of 0.45 and 0.54 for predicting no change"}}, "known_limit": "Against measurements of liquid metals on crystals with a gap, this method's works of separation did worse than predicting no change. They are those of ideal, clean faces, and can be many times the measured ones, above all on diamond, SiC and nitrides.", "warnings": ["AlInN₂ is a small ordered cell, which stands for a crystal whose mixed atoms are usually disordered. Its gap and band edges may differ from a random one's by a few tenths of an eV.", "Nothing tests how far the two crystals would react in time, or whether this interface could be grown. Other faces, endings or oxygen contents can give very different values."], "caution": "Some of these results are doubtful; see the notes after them.", "substrate": {"formula": "AlInN2", "space_group": "Pmc2_1", "lattice_lengths_A": [3.288, 5.762, 5.368], "face": "(110)", "cells_in_the_ending": 1, "outer_planes_before_relaxing": "AlInN₂, AlInN₂ at 1.0 Å, AlInN₂ at 2.9 Å", "on_the_relaxed_bare_face": "each element's outermost atom lies at a depth of 0.0 Å for N, 0.0 Å for In and 0.3 Å for Al", "hse06_gap_eV": 2.51, "r2scan_rvv10_gap_without_spin_orbit_coupling_eV": 1.75, "spin_orbit_coupling_included": true, "bare_ionisation_energy_eV": 6.1, "bare_electron_affinity_eV": 3.59}, "film": {"formula": "ZrTe2", "space_group": "P-3m1", "lattice_lengths_A": [3.989, 3.989, 6.779], "face": "(0001)", "cells_in_the_ending": 1, "outer_planes_before_relaxing": "Te, Zr at 1.8 Å", "on_the_relaxed_bare_face": "each element's outermost atom lies at a depth of 0.0 Å for Te and 1.8 Å for Zr", "note": "The lattice lengths are the unstrained crystal's, and the bare levels the strained film's.", "bare_work_function_eV": 4.97}, "fit": "8 cells of ZrTe₂(0001) on 3 of AlInN₂(110), with [1-100] along [1-10], in 106.8 Å² and 216 atoms; the film is strained by +0.9% and −4.0% in the plane and +1.4% along its normal", "values": {"electron_barrier_eV": 1.29, "hole_barrier_eV": 1.23, "work_of_separation_J_per_m2": 0.55, "shortest_distance_across_A": 2.69, "interface_dipole_eV": 0.1}, "standard_errors": {}, "definitions": {"electron_barrier_eV": "The substrate's conduction edge less the Fermi level.", "hole_barrier_eV": "The Fermi level less the substrate's valence edge.", "work_of_separation_J_per_m2": "The energy to part the interface into two relaxed slabs, with the film still strained.", "shortest_distance_across_A": "The shortest distance between an atom of the substrate and one of the film.", "interface_dipole_eV": "How far joining raises the film's levels against the substrate's, from where a common vacuum level puts them."}, "search": ["the learned potential PET-MAD, with D3's dispersion, relaxed 32 placings, and has a work of separation of 0.60 J/m² for this one", "AlInN₂ ends, before relaxing and in one cell of its face, in AlInN₂, AlInN₂ at 1.0 Å, AlInN₂ at 2.9 Å", "ZrTe₂ ends, before relaxing and in one cell of its face, in Te, Zr at 1.8 Å", "AlInN₂'s indices are on its ordered cell's axes, and its (110) is the (10-10) face of its parent wurtzite"], "other_endings": [], "bonding": "shortest distance across 2.69 Å (Te–N, the film's atom first); contacts within 1.17 times their covalent radii and 0.7 Å of both atoms' shortest: Te–In 2.8 per nm² at 2.86–3.06 Å, Te–Al 0.9 per nm² at 2.94 Å", "structure": {"cell_A": [[0.0, 6.634, 0.0], [-16.105, 0.0, 0.0], [0.0, 0.0, 44.8]], "symbols": "N In Al N N Al In N N In Al N N Al In N N In Al N N Al In N N In Al N N Al In N N In Al N N Al In N N In Al N N Al In N N In Al N N Al In N N In Al N N Al In N N In Al N N Al In N N In Al N N Al In N N In Al N N Al In N N In Al N N Al In N N In Al N N Al In N N In Al N N Al In N N In Al N N Al In N N In Al N N Al In N N In Al N N Al In N N In Al N N Al In N N In Al N N Al In N N In Al N N Al In N N In Al N N Al In N Te Zr Te Te Zr Te Te Zr Te Te Zr Te Te Zr Te Te Zr Te Te Zr Te Te Zr Te Te Zr Te Te Zr Te Te Zr Te Te Zr Te Te Zr Te Te Zr Te Te Zr Te Te Zr Te", "substrate_atoms": 168, "positions_from_the_learned_potential_A": [[-5.91, 4.43, 6.86], [-7.95, 4.37, 6.88], [-7.94, 0.99, 7.15], [-6.21, 0.83, 6.84], [-8.89, 6.12, 7.58], [-10.78, 6.02, 7.65], [-10.78, 2.57, 7.64], [-8.62, 2.56, 7.82], [-5.87, 6.08, 9.58], [-8.05, 5.98, 9.64], [-8.04, 2.61, 9.69], [-6.17, 2.47, 9.7], [-8.85, 1.12, 10.48], [-10.74, 1.01, 10.56], [-10.76, 4.24, 10.58], [-8.57, 4.17, 10.65], [-5.87, 1.07, 12.41], [-8.05, 1.0, 12.45], [-8.04, 4.24, 12.5], [-6.16, 4.1, 12.57], [-8.85, 2.76, 13.34], [-10.73, 2.63, 13.41], [-10.73, 5.87, 13.46], [-8.55, 5.8, 13.5], [-5.87, 2.69, 15.27], [-8.05, 2.63, 15.31], [-8.04, 5.87, 15.35], [-6.16, 5.73, 15.43], [-8.85, 4.39, 16.19], [-10.73, 4.26, 16.27], [-10.73, 0.86, 16.31], [-8.55, 0.8, 16.35], [-5.87, 4.32, 18.12], [-8.05, 4.26, 18.16], [-8.04, 0.86, 18.21], [-6.16, 0.73, 18.28], [-8.85, 6.02, 19.05], [-10.73, 5.89, 19.12], [-10.73, 2.49, 19.17], [-8.55, 2.43, 19.21], [-5.9, 5.96, 20.96], [-8.08, 5.89, 21.04], [-8.05, 2.48, 21.05], [-6.16, 2.37, 21.14], [-8.86, 1.03, 21.9], [-10.73, 0.88, 21.96], [-10.73, 4.15, 22.01], [-8.56, 4.04, 22.0], [-5.93, 0.91, 23.79], [-8.1, 0.95, 23.94], [-8.09, 4.11, 23.9], [-6.2, 4.0, 24.0], [-8.93, 2.69, 24.73], [-10.71, 2.52, 24.62], [-10.62, 5.78, 24.81], [-8.56, 5.71, 24.64], [-0.54, 4.43, 6.86], [-2.58, 4.37, 6.88], [-2.57, 0.99, 7.15], [-0.84, 0.83, 6.84], [-3.52, 6.12, 7.58], [-5.41, 6.02, 7.65], [-5.41, 2.57, 7.64], [-3.25, 2.56, 7.82], [-0.5, 6.08, 9.58], [-2.68, 5.98, 9.64], [-2.67, 2.61, 9.69], [-0.8, 2.47, 9.7], [-3.48, 1.12, 10.48], [-5.37, 1.01, 10.56], [-5.39, 4.24, 10.58], [-3.21, 4.17, 10.65], [-0.5, 1.07, 12.41], [-2.68, 1.0, 12.45], [-2.67, 4.24, 12.5], [-0.8, 4.1, 12.57], [-3.48, 2.76, 13.34], [-5.36, 2.63, 13.41], [-5.36, 5.87, 13.46], [-3.18, 5.8, 13.5], [-0.5, 2.69, 15.27], [-2.68, 2.63, 15.31], [-2.67, 5.87, 15.35], [-0.8, 5.73, 15.43], [-3.48, 4.39, 16.19], [-5.36, 4.26, 16.27], [-5.36, 0.86, 16.31], [-3.18, 0.8, 16.35], [-0.5, 4.32, 18.12], [-2.68, 4.26, 18.16], [-2.67, 0.86, 18.21], [-0.8, 0.73, 18.28], [-3.48, 6.02, 19.05], [-5.36, 5.89, 19.12], [-5.36, 2.49, 19.17], [-3.18, 2.43, 19.21], [-0.52, 5.95, 20.98], [-2.7, 5.89, 21.04], [-2.67, 2.48, 21.05], [-0.79, 2.37, 21.15], [-3.49, 1.02, 21.9], [-5.36, 0.87, 21.93], [-5.37, 4.16, 21.98], [-3.19, 4.04, 22.01], [-0.57, 0.93, 23.82], [-2.73, 0.89, 23.93], [-2.73, 4.11, 23.91], [-0.84, 3.99, 24.04], [-3.53, 2.66, 24.71], [-5.29, 2.49, 24.44], [-5.35, 5.76, 24.85], [-3.28, 5.67, 24.68], [-11.28, 4.43, 6.86], [-13.32, 4.37, 6.88], [-13.31, 0.99, 7.15], [-11.58, 0.83, 6.84], [-14.25, 6.12, 7.58], [-0.04, 6.02, 7.65], [-0.04, 2.57, 7.64], [-13.98, 2.56, 7.82], [-11.24, 6.08, 9.58], [-13.41, 5.98, 9.64], [-13.4, 2.61, 9.69], [-11.54, 2.47, 9.7], [-14.22, 1.12, 10.48], [-0.0, 1.01, 10.56], [-0.02, 4.24, 10.58], [-13.94, 4.17, 10.65], [-11.24, 1.07, 12.41], [-13.42, 1.0, 12.45], [-13.41, 4.24, 12.5], [-11.53, 4.1, 12.57], [-14.22, 2.76, 13.34], [-16.09, 2.63, 13.41], [-16.1, 5.87, 13.46], [-13.92, 5.8, 13.5], [-11.24, 2.69, 15.27], [-13.42, 2.63, 15.31], [-13.41, 5.87, 15.35], [-11.53, 5.73, 15.43], [-14.22, 4.39, 16.19], [-16.09, 4.26, 16.27], [-16.1, 0.86, 16.31], [-13.92, 0.8, 16.35], [-11.24, 4.32, 18.12], [-13.42, 4.26, 18.16], [-13.41, 0.86, 18.21], [-11.53, 0.73, 18.28], [-14.22, 6.02, 19.05], [-16.09, 5.89, 19.12], [-16.1, 2.49, 19.17], [-13.92, 2.43, 19.21], [-11.25, 5.96, 20.98], [-13.43, 5.89, 21.03], [-13.42, 2.49, 21.06], [-11.53, 2.38, 21.15], [-14.22, 1.02, 21.91], [-16.09, 0.87, 21.96], [-16.1, 4.15, 22.02], [-13.92, 4.06, 22.02], [-11.3, 0.94, 23.83], [-13.47, 0.91, 23.96], [-13.47, 4.12, 23.93], [-11.58, 4.05, 24.05], [-14.25, 2.67, 24.71], [-16.02, 2.5, 24.58], [-0.05, 5.77, 24.89], [-14.07, 5.69, 24.72], [-1.68, 1.14, 37.96], [-15.78, 0.05, 36.16], [-15.78, 2.3, 34.37], [-1.63, 1.25, 31.11], [-15.72, 0.13, 29.28], [-15.84, 2.4, 27.5], [-5.71, 1.14, 37.96], [-3.7, 0.05, 36.16], [-3.7, 2.3, 34.37], [-5.68, 1.21, 31.17], [-3.62, 0.23, 29.33], [-3.73, 2.43, 27.54], [-3.7, 4.45, 37.96], [-1.69, 3.37, 36.16], [-1.69, 5.62, 34.37], [-3.7, 4.6, 31.11], [-1.74, 3.49, 29.32], [-1.7, 5.71, 27.45], [-9.73, 1.14, 37.96], [-7.73, 0.05, 36.16], [-7.73, 2.3, 34.37], [-9.82, 1.23, 31.18], [-7.79, 0.25, 29.41], [-7.75, 2.41, 27.55], [-7.72, 4.45, 37.96], [-5.71, 3.37, 36.16], [-5.71, 5.62, 34.37], [-7.73, 4.57, 31.14], [-5.72, 3.41, 29.38], [-5.77, 5.75, 27.66], [-13.76, 1.14, 37.96], [-11.75, 0.05, 36.16], [-11.75, 2.3, 34.37], [-13.81, 1.29, 31.1], [-11.84, 0.16, 29.35], [-11.72, 2.39, 27.47], [-11.75, 4.45, 37.96], [-9.74, 3.37, 36.16], [-9.74, 5.62, 34.37], [-11.79, 4.54, 31.12], [-9.72, 3.45, 29.37], [-9.76, 5.71, 27.64], [-15.77, 4.45, 37.96], [-13.77, 3.37, 36.16], [-13.76, 5.62, 34.37], [-15.78, 4.54, 31.08], [-13.77, 3.52, 29.26], [-13.74, 5.72, 27.48]], "relaxed_positions_A": [[-5.91, 4.43, 6.86], [-7.95, 4.37, 6.88], [-7.94, 0.99, 7.15], [-6.21, 0.83, 6.84], [-8.89, 6.12, 7.58], [-10.78, 6.02, 7.65], [-10.78, 2.57, 7.64], [-8.62, 2.56, 7.82], [-5.87, 6.08, 9.58], [-8.05, 5.98, 9.64], [-8.04, 2.61, 9.69], [-6.17, 2.47, 9.7], [-8.85, 1.12, 10.48], [-10.74, 1.01, 10.56], [-10.76, 4.24, 10.58], [-8.57, 4.17, 10.65], [-5.87, 1.07, 12.41], [-8.05, 1.0, 12.45], [-8.04, 4.24, 12.5], [-6.16, 4.1, 12.57], [-8.85, 2.76, 13.34], [-10.73, 2.63, 13.41], [-10.73, 5.87, 13.46], [-8.55, 5.8, 13.5], [-5.87, 2.69, 15.27], [-8.05, 2.63, 15.31], [-8.04, 5.87, 15.35], [-6.16, 5.73, 15.43], [-8.85, 4.39, 16.19], [-10.73, 4.26, 16.27], [-10.73, 0.86, 16.31], [-8.55, 0.8, 16.35], [-5.87, 4.32, 18.12], [-8.05, 4.26, 18.16], [-8.04, 0.86, 18.21], [-6.16, 0.73, 18.28], [-8.85, 6.02, 19.05], [-10.73, 5.89, 19.12], [-10.73, 2.49, 19.17], [-8.55, 2.43, 19.21], [-5.89, 5.95, 20.96], [-8.08, 5.89, 21.05], [-8.05, 2.48, 21.05], [-6.17, 2.36, 21.14], [-8.86, 1.03, 21.9], [-10.73, 0.88, 21.95], [-10.73, 4.14, 22.02], [-8.56, 4.03, 22.01], [-5.92, 0.91, 23.78], [-8.09, 0.96, 23.94], [-8.08, 4.1, 23.9], [-6.2, 3.99, 24.01], [-8.93, 2.69, 24.75], [-10.7, 2.51, 24.62], [-10.61, 5.78, 24.79], [-8.55, 5.7, 24.65], [-0.54, 4.43, 6.86], [-2.58, 4.37, 6.88], [-2.57, 0.99, 7.15], [-0.84, 0.83, 6.84], [-3.52, 6.12, 7.58], [-5.41, 6.02, 7.65], [-5.41, 2.57, 7.64], [-3.25, 2.56, 7.82], [-0.5, 6.08, 9.58], [-2.68, 5.98, 9.64], [-2.67, 2.61, 9.69], [-0.8, 2.47, 9.7], [-3.48, 1.12, 10.48], [-5.37, 1.01, 10.56], [-5.39, 4.24, 10.58], [-3.21, 4.17, 10.65], [-0.5, 1.07, 12.41], [-2.68, 1.0, 12.45], [-2.67, 4.24, 12.5], [-0.8, 4.1, 12.57], [-3.48, 2.76, 13.34], [-5.36, 2.63, 13.41], [-5.36, 5.87, 13.46], [-3.18, 5.8, 13.5], [-0.5, 2.69, 15.27], [-2.68, 2.63, 15.31], [-2.67, 5.87, 15.35], [-0.8, 5.73, 15.43], [-3.48, 4.39, 16.19], [-5.36, 4.26, 16.27], [-5.36, 0.86, 16.31], [-3.18, 0.8, 16.35], [-0.5, 4.32, 18.12], [-2.68, 4.26, 18.16], [-2.67, 0.86, 18.21], [-0.8, 0.73, 18.28], [-3.48, 6.02, 19.05], [-5.36, 5.89, 19.12], [-5.36, 2.49, 19.17], [-3.18, 2.43, 19.21], [-0.51, 5.95, 20.98], [-2.7, 5.88, 21.04], [-2.68, 2.48, 21.05], [-0.79, 2.36, 21.15], [-3.49, 1.02, 21.9], [-5.36, 0.86, 21.93], [-5.36, 4.15, 21.98], [-3.19, 4.03, 22.02], [-0.56, 0.92, 23.82], [-2.73, 0.89, 23.94], [-2.73, 4.1, 23.91], [-0.84, 3.98, 24.04], [-3.54, 2.65, 24.75], [-5.28, 2.49, 24.44], [-5.34, 5.75, 24.84], [-3.27, 5.67, 24.69], [-11.28, 4.43, 6.86], [-13.32, 4.37, 6.88], [-13.31, 0.99, 7.15], [-11.58, 0.83, 6.84], [-14.25, 6.12, 7.58], [-0.04, 6.02, 7.65], [-0.04, 2.57, 7.64], [-13.98, 2.56, 7.82], [-11.24, 6.08, 9.58], [-13.41, 5.98, 9.64], [-13.4, 2.61, 9.69], [-11.54, 2.47, 9.7], [-14.22, 1.12, 10.48], [-0.0, 1.01, 10.56], [-0.02, 4.24, 10.58], [-13.94, 4.17, 10.65], [-11.24, 1.07, 12.41], [-13.42, 1.0, 12.45], [-13.41, 4.24, 12.5], [-11.53, 4.1, 12.57], [-14.22, 2.76, 13.34], [-16.09, 2.63, 13.41], [-16.1, 5.87, 13.46], [-13.92, 5.8, 13.5], [-11.24, 2.69, 15.27], [-13.42, 2.63, 15.31], [-13.41, 5.87, 15.35], [-11.53, 5.73, 15.43], [-14.22, 4.39, 16.19], [-16.09, 4.26, 16.27], [-16.1, 0.86, 16.31], [-13.92, 0.8, 16.35], [-11.24, 4.32, 18.12], [-13.42, 4.26, 18.16], [-13.41, 0.86, 18.21], [-11.53, 0.73, 18.28], [-14.22, 6.02, 19.05], [-16.09, 5.89, 19.12], [-16.1, 2.49, 19.17], [-13.92, 2.43, 19.21], [-11.25, 5.95, 20.98], [-13.43, 5.89, 21.03], [-13.42, 2.49, 21.07], [-11.54, 2.37, 21.15], [-14.22, 1.02, 21.92], [-16.09, 0.87, 21.96], [-16.1, 4.14, 22.02], [-13.92, 4.06, 22.05], [-11.3, 0.93, 23.83], [-13.47, 0.9, 23.97], [-13.47, 4.1, 23.95], [-11.58, 4.04, 24.06], [-14.25, 2.66, 24.74], [-16.01, 2.49, 24.57], [-0.07, 5.76, 24.89], [-14.07, 5.67, 24.79], [-1.69, 1.15, 37.91], [-15.78, 0.07, 36.11], [-15.78, 2.32, 34.32], [-1.62, 1.25, 31.13], [-15.72, 0.15, 29.28], [-15.83, 2.43, 27.51], [-5.71, 1.15, 37.91], [-3.71, 0.07, 36.11], [-3.7, 2.32, 34.32], [-5.69, 1.24, 31.18], [-3.64, 0.26, 29.35], [-3.7, 2.47, 27.55], [-3.7, 4.47, 37.91], [-1.69, 3.39, 36.11], [-1.69, 5.64, 34.32], [-3.7, 4.62, 31.12], [-1.72, 3.49, 29.33], [-1.71, 5.75, 27.47], [-9.74, 1.15, 37.91], [-7.73, 0.07, 36.11], [-7.73, 2.32, 34.32], [-9.83, 1.26, 31.17], [-7.78, 0.25, 29.44], [-7.75, 2.44, 27.57], [-7.73, 4.47, 37.91], [-5.72, 3.39, 36.11], [-5.72, 5.64, 34.32], [-7.71, 4.58, 31.15], [-5.7, 3.44, 29.36], [-5.76, 5.79, 27.67], [-13.77, 1.15, 37.91], [-11.76, 0.07, 36.11], [-11.76, 2.32, 34.32], [-13.8, 1.31, 31.1], [-11.83, 0.17, 29.33], [-11.72, 2.43, 27.48], [-11.75, 4.47, 37.91], [-9.75, 3.39, 36.11], [-9.74, 5.64, 34.32], [-11.79, 4.56, 31.12], [-9.73, 3.49, 29.39], [-9.73, 5.75, 27.64], [-15.78, 4.47, 37.91], [-13.77, 3.39, 36.11], [-13.77, 5.64, 34.32], [-15.79, 4.56, 31.09], [-13.78, 3.56, 29.26], [-13.75, 5.75, 27.46]], "largest_force_eV_per_A": 0.05}, "notes_on_the_results": {"warnings": ["ZrTe₂ has few states at its Fermi level, which its faces, strain or doping can therefore move, and it's calculated without spin–orbit coupling."]}, "run_times": ["structure search with the learned potential PET-MAD and D3 (216 atoms): 466 s on 16 vCPUs (AMD EPYC).", "r²SCAN+rVV10 potentials and edges of a bulk crystal in our DFT code (8 atoms): 5 s on 16 vCPUs (AMD EPYC).", "HSE06 band edges of a bulk crystal in our DFT code (8 atoms): 9 s on 16 vCPUs (AMD EPYC).", "r²SCAN+rVV10 relaxation of a slab in our DFT code, 3 runs (48 to 216 atoms): 62 to 678 s each on 16 vCPUs (AMD EPYC).", "r²SCAN+rVV10 single point of a slab in our DFT code, 2 runs (168 to 216 atoms): 127 to 439 s each on 60 vCPUs (AMD EPYC, Intel Xeon).", "r²SCAN+rVV10 single point of a slab in our DFT code (48 atoms): 66 s on 16 vCPUs (AMD EPYC)."]}